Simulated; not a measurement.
{"property": "local vibrational modes of a defect", "host": "cubic BN", "formula": "BN", "defect": "O on a site of N paired with O on a site of N", "symbol": "O_N–O_N", "charge": "0", "space_group_of_the_host": "F-43m", "series": ["Local modes of O on a site of N paired with another defect, in cubic BN", "Local modes of O_N–O_N in cubic BN, by charge", "Local modes of O_N–O_N(0) across hosts"], "method": "Every value is calculated by DFT, and not measured, in the plane-wave PAW program VASP 6.6.1, and is in the meta-GGA r²SCAN unless it's under another method's name. The cell has 96 sites, on the lattice of r²SCAN in our DFT code, with one mean-value k-point, a cutoff of 500 eV and the PAW files B_GW, N_GW_new and O_GW_new. Each run began with a rough one in PBEsol. The form and spin that it starts from were the lowest at this charge in HSE06, in a search of many sites, shapes and spins in our DFT code, on an earlier build, in which this charge is stable for some Fermi levels. That leaves out states whose carrier spreads into the host's bands. Such a search misses a lower form in about 4% of cases. r²SCAN relaxed that start, and moved each light atom (O#2 and O#1) by ±0.02 Å along three axes. The other force constants began as the perfect supercell's in r²SCAN, with guessed springs for new bonds. Those that a local mode needs were then calculated, by further moves along it, until at least 95% of it lay along calculated moves. That analysis is by our own code. To compare methods, the screened hybrid HSE06 and the GGAs PBEsol and RPBE were each set to relax the defect in that cell, and to move one light atom there along its stiffest axis. All keep that one lattice. Each method's own would change its values. There is no dispersion term, spin–orbit coupling, temperature or zero-point expansion of the lattice.", "lab_check": "For modes of heavier atoms, r²SCAN passed a check against 45 measured lines in semiconductors, with none in an oxide. It found no mode for one. Its harmonic values of the rest were 2.0% off on average and 9% at worst, and its changes between defects in one host were 8% off, with the right sign in 269 of the 270 that were over 3%. HSE06 was about 2% off, and PBEsol and RPBE 3 to 4% too low. Over both H and heavier atoms, 45 isotope shifts were 4.6% off. Most of the measured lines were read in abstracts, reviews and tables, and no mode in a gap of the host's bands was among them.", "known_error": "In 95 defects in oxides, nitrides and other crystals with wide gaps, a cell of about twice this size changed local modes by 0.5% on average and 2.6% at most, but for one that relaxed otherwise. A 2×2×2 k-mesh changed those of about 120 defects by 0.2% on average and 3% at most. Harder PAW files at 950 eV changed 115 defects' modes by 0.5% on average and 7% at most. Moving every atom changed three defects' by at most 0.2%. A mode near a band's edge can count as local in one cell and not in another, and one can be missed if it's weakly localised, above all in a gap, or if it lies mostly on a displaced neighbour. Under 1,000 cm⁻¹ HSE06's values, which come from its forces, are now and then rough. ", "definitions": "A local mode here lies outside the perfect crystal's phonon bands (over 1% above their top, or in a gap and 2.5% clear of them), and has at least 30% of its kinetic energy on the light atoms and their neighbours. The defect's other atoms may have modes of their own, which are given apart, and only where they were calculated and lie over 2% above the bands. The point group is that of the atoms within about 3 Å of the defect, to 0.05 Å. Modes that it makes degenerate are given as one, at their mean, since the cell's shape and its k-points can split them, and can lower the point group too. Wavenumbers are harmonic unless they're called anharmonic, and are for each element's commonest isotope. Whether a mode shows in infrared absorption or Raman scattering isn't calculated. A light atom's force constants and own wavenumbers are with every other atom held, along its three principal axes, and aren't lines of a spectrum. Its quartiles are those of the wavenumbers among which its kinetic energy along that axis is shared once all atoms move. Inside the host's bands these are rough, since they rest mostly on the perfect crystal's force constants, and are no sharp lines. A small v is a vacancy.", "structure_in_r²SCAN": {"shape": "One O lies on a 4-fold site of N, with 3 B at 1.53 to 1.55 Å. One O lies 0.46 Å from a 4-fold site of N, with 3 B at 1.47 to 1.49 Å. Those two atoms are 2.40 Å apart. Of the host's other atoms, these have drawn together: B–B from 2.55 to 1.72 Å.", "point_group": "Cs", "atoms_Å": {"O#1": "0.000 0.000 0.000", "O#2": "-0.230 -1.690 1.691", "B#3": "-0.875 -2.786 0.947", "B#4": "-0.876 -0.947 2.787", "B#5": "1.239 -1.516 1.516", "B#6": "0.993 0.822 -0.821", "B#7": "-0.828 -1.001 -0.841", "B#8": "-0.828 0.842 1.001"}, "largest_force_left_eV/Å": 0.009}, "electrons_in_r²SCAN": {"net_spin_μB": 0, "least_gap_within_one_spin_at_the_k_point_eV": 3.79, "energies_of_other_net_spins_above_it_unrelaxed_eV": {"2 μB": 3.98}}, "top_of_the_host's_phonon_bands_in_r²SCAN": "1312 cm⁻¹, from the force constants of a perfect cell of 216 sites. Those lack the long-range field of the longest longitudinal optical waves, which may lie higher, or in a gap. Without that field a gap among the optical bands can also close, and a mode in it then isn't listed.", "local_modes": "In r²SCAN none was found about O#2 and O#1, whose motion is shared among the host's own modes, or only weakly localised.", "light_atoms_in_r²SCAN": [{"atom": "O#2", "neighbours_Å": {"B#3": 1.473, "B#4": 1.473, "B#5": 1.49}, "principal_axes": [{"axis": "-1.00 0.01 -0.03", "force_constant_eV/Å²": 42.5, "own_wavenumber_cm⁻¹": 850, "quartiles_cm⁻¹": [590, 860, 1010]}, {"axis": "-0.01 0.71 0.70", "force_constant_eV/Å²": 36.7, "own_wavenumber_cm⁻¹": 790, "quartiles_cm⁻¹": [520, 800, 970]}, {"axis": "0.03 0.70 -0.71", "force_constant_eV/Å²": 13.0, "own_wavenumber_cm⁻¹": 471, "quartiles_cm⁻¹": [360, 360, 480]}]}, {"atom": "O#1", "neighbours_Å": {"B#6": 1.529, "B#7": 1.547, "B#8": 1.548}, "principal_axes": [{"axis": "0.71 0.50 -0.50", "force_constant_eV/Å²": 30.2, "own_wavenumber_cm⁻¹": 716, "quartiles_cm⁻¹": [570, 700, 820]}, {"axis": "0.00 0.71 0.71", "force_constant_eV/Å²": 27.8, "own_wavenumber_cm⁻¹": 687, "quartiles_cm⁻¹": [530, 660, 770]}, {"axis": "-0.70 0.50 -0.50", "force_constant_eV/Å²": 21.8, "own_wavenumber_cm⁻¹": 609, "quartiles_cm⁻¹": [510, 570, 660]}]}], "own_wavenumber_of_O#2_along_its_stiffest_axis": {"by_method_cm⁻¹": {"r²SCAN": 850, "HSE06": 865, "PBEsol": 832, "RPBE": 836}, "methods'_range_as_%_of_their_mean": 3.9}, "bonds_by_method_Å": {"mean from O#2 to B#3, B#4 and B#5": {"r²SCAN": 1.479, "HSE06": 1.477, "PBEsol": 1.482, "RPBE": 1.484}, "mean from O#1 to B#6, B#7 and B#8": {"r²SCAN": 1.541, "HSE06": 1.537, "PBEsol": 1.541, "RPBE": 1.543}}, "host_crystal": {"primitive_cell_Å": ["1.8049 -1.8049 0.0000", "-1.8049 0.0000 -1.8049", "1.8049 1.8049 0.0000"], "supercell_matrices": {"96 sites": [[2, -2, 0], [4, 3, 3], [-2, 1, 3]]}}, "run_times": ["r²SCAN relaxation, force constants and local modes, in VASP, in the small cell (96 atoms): 722 s on 16 vCPUs (AMD EPYC).", "HSE06 relaxation and displacements, in VASP, in the small cell (96 atoms): 867 s on 16 vCPUs (AMD EPYC).", "PBEsol relaxation and displacements, in VASP, in the small cell (96 atoms): 147 s on 16 vCPUs (AMD EPYC).", "RPBE relaxation and displacements, in VASP, in the small cell (96 atoms): 206 s on 16 vCPUs (AMD EPYC).", "r²SCAN single point at another spin, in VASP, in the small cell (96 atoms): 102 s on 16 vCPUs (AMD EPYC)."]}